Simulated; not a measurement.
{"formula": "Ta6W", "space_group": "C2/m", "property": "plasma frequency and Fermi velocity", "method": {"name": "r²SCAN", "program": "The DFT code and BoltzTraP2 26.3.1", "known_error": "In our tests on 28 metals, its plasma frequencies missed the measured ones by 13% in the median and were mostly too high, most of all in the magnets Fe and FeSn, at 1.7 and 2.6 times the measured."}, "notes": ["BoltzTraP2 interpolated the bands from 10473 irreducible k-points. The sums over the Fermi surface are at 300 K, without spin–orbit coupling. The plasma frequency is Drude's, unscreened. All electrons are taken to have one mean free path λ, which isn't calculated. Correlations that make electrons heavier are left out."], "caution": "The crystal's structure or ground state is in some doubt; see the notes after the results.", "values": {"plasma_frequency_eV": 6.72, "rms_fermi_velocity_1e5_m_per_s": 5.41, "resistivity_times_mean_free_path_1e-16_ohm_m2": 6.16, "lowest_plasma_frequency_eV": 5.67, "highest_plasma_frequency_eV": 7.85, "resistivity_times_mean_free_path_along_best_axis_1e-16_ohm_m2": 4.41, "resistivity_times_mean_free_path_along_worst_axis_1e-16_ohm_m2": 8.88}, "structure": {"cell": {"a": 10.393, "b": 3.265, "c": 7.381, "beta": 98.26}, "sites": [["Ta", "4i", 0.1432, 0, 0.4326], ["Ta", "4i", 0.2932, 0, 0.8603], ["Ta", "4i", 0.4287, 0, 0.278], ["W", "2a", 0, 0, 0]], "relaxed_in": "r²SCAN", "starting_structure": "a guess, made by putting other elements into another crystal's structure, and relaxing or resizing it with learned potentials"}, "ground_state": {"method": "r²SCAN", "program": "dft", "energy_above_hull_meV_per_atom": 7, "magnetic_order": "none"}, "notes_on_the_results": {"notes": ["The plasma frequency is 7.85 eV along b, 6.47 at 11° from c and 5.67 at 11° from the normal to the bc plane, with a root mean square of 6.72. On their own k-mesh, these sums have 1.05 states per eV and atom at the Fermi level.", "The resistivity times λ is 4.41 × 10⁻¹⁶ Ω m² along b, 6.80 at 15° from c and 8.88 at 15° from the normal to the bc plane, with a harmonic mean of 6.16.", "The remaining notes are on the crystal's structure and ground state.", "Learned potentials relaxed some other structures of this formula and put them higher, and DFT didn't calculate them, so one may still be lower."]}, "run_times": {"this_property": ["r²SCAN single point with band energies, 15 runs (7 atoms, 384 k-points): from 9 s (bands at 162 k-points) to 26 s (bands at 1,745 k-points) on 16 vCPUs (AMD EPYC), summing to 4.1 min.", "BoltzTraP2, band interpolation and Boltzmann transport, 3 runs (7 atoms, 10 bands): from 7 s (162 irreducible k-points) to 11 s (1,234 irreducible k-points) on 4 vCPUs (AMD EPYC), summing to 28 s.", "BoltzTraP2, band interpolation and Boltzmann transport, 2 runs (7 atoms, 10 bands): 36 s (3,596 irreducible k-points) and 5.3 min (10,473 irreducible k-points) on 32 vCPUs (AMD EPYC).", "Together these used 4.3 vCPU-hours."]}}